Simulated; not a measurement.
{"formula": "Fr2SiAs2", "space_group": "Ibam", "property": "Bader charges", "method": {"name": "r²SCAN+rVV10, with Bader's analysis of the density", "program": "our DFT code", "known_error": "In our tests on over 100 crystals, our DFT code's and VASP's mean charges of an element differed by 0.01 e in the median, and by about 0.3 e at most, in perchlorates, where our DFT code's match a calculation with all the electrons."}, "notes": ["A Bader charge is not an oxidation state: in a salt it's usually smaller, and in an alloy it also counts how the atoms share the space.", "Our own script averages the atoms' charges, and gives any maximum of the density on a bond between two like atoms of a non-metal or metalloid to those atoms.", "The values leave out spin–orbit coupling.", "The remaining notes are on the crystal's structure and ground state.", "Nearly all the compounds of Fr from which the hull is built are copies of like elements' compounds, so a missing competing phase is likelier than usual.", "The gap in r²SCAN+rVV10 is typically 20 to 30% too narrow, by our tests."], "values": {"mean_charges_e": {"Fr": 0.74, "Si": 1.03, "As": -1.25}, "mean_basin_volumes_Å3": {"Fr": 44.7, "Si": 13.9, "As": 39.5}}, "structure": {"cell": {"a": 7.677, "b": 14.735, "c": 6.452}, "sites": [["Fr", "8j", 0.1652, 0.3513, 0], ["Si", "4a", 0, 0, 0.25], ["As", "8j", 0.1545, 0.0886, 0]], "relaxed_in": "r²SCAN+rVV10", "starting_structure": "a guess, made by putting other elements into another crystal's structure, with its cell estimated from like compounds, by learned potentials and a fit to DFT's volumes"}, "ground_state": {"method": "r²SCAN+rVV10", "program": "our DFT code", "energy_above_hull_meV_per_atom": 0, "magnetic_order": "none"}, "run_times": {"this_property": ["Our DFT code, r²SCAN+rVV10 single point with Bader charges (10 atoms, 120 k-points): 57 s on 4 vCPUs (Intel Xeon)."]}}